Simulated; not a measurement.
{"material": "Fd-3m YPt₂(100) on Cmc2₁ Bi₂SiO₅(100)", "family": "metals on semiconductors and insulators", "design": {"substrate": "Bi2SiO5", "film": "YPt2", "fit": 1}, "method": "One abrupt interface between two stoichiometric slabs in vacuum, at 0 K, with the film strained to the substrate. Indices are on the axes of each space group's standard setting. Each crystal was relaxed beforehand in r²SCAN+rVV10 in VASP. The learned potential PET-MAD ranked its faces and endings, and with D3 chose the arrangement, and but for magnetic metals and some other magnets set the film's thinning and inner displacements and each slab's far face, which DFT holds as they are. r²SCAN+rVV10 in our DFT code (PAW, 480 eV, dipole correction) relaxed up to 6 Å on each side of the interface, and the same atoms of each slab alone, for up to three pairs of endings. The values are those of the pair with the highest work of separation less the cost of its two cuts, which is the potential's less what the bare slabs gain in DFT. That pair's bare substrate is then looked up in a table, made once beforehand, of the slabs that this library's calculations relaxed for the same cut of that face. The lowest in the same cell and on the same k-mesh is taken, unless one on another mesh, or in a smaller cell that tiles this one, is clearly lower. Any with more paired anions is passed over. The table's slab is run as it stands, in this cell and on this k-mesh, and here it's 0.13 J/m² lower than the search's own. So the work of separation, the substrate's bare levels and the dipole are that slab's. The bare film is the search's own, and may not be its lowest. The field that carries the joined cell's band edges to the interface is still fitted with the search's own slab. Band edges are those of the unstrained bulk crystals in HSE06, plus any spin–orbit shift, lined up by the atoms' potentials in each slab's middle, and followed to the interface along any field there. The spin–orbit shifts of Bi₂SiO₅ are HSE06's own, on that build. They're how far the whole zone's edges move, against the mean potential, when the coupling is turned on.", "check_against_measurements": {"summary": "The barriers were compared with published measurements on 249 pairs, whatever face was measured and with a pair's two barriers related by its measured gap, and were 0.45 eV off for electrons and 0.53 for holes (root mean square), with the largest misses on wide gaps. Their differences between two substrates under one metal beat predicting none, though for electrons only narrowly without the gaps of over 5 eV, but those between two metals on one substrate didn't: they were 0.44 eV off against 0.38, though 70% of those measured at 0.2 eV or more had the right sign. The works were compared with those of 62 pairs, mostly from liquid drops on ceramics or glass and then raised by 28% (the median by which the solid metals' calculated surface energies exceed their liquids' measured surface tensions), and were 0.76 J/m² too high on average, most of all on nitrides, SiC and diamond, and their differences were worse than predicting none (1.04 against 0.54 J/m²). The dipole is unchecked. Where two metals' barriers were calculated to differ by 0.65 eV or more, the measured difference was typically a third of that, so a ranking of metals is the calculation's, and may not hold in real contacts. The 25 electron barriers that were calculated at 0.6 eV or less, with 1.5 eV or more for holes, were 0.5 eV too low on average. About a fifth of the library was added after this comparison: most of its magnets, ordered alloys and semimetals, every crystal of over 24 atoms, and those with Pr, Nd or a noble gas. Eleven electron barriers with those metals, seven of them Cr's, were then 0.77 eV off, or 0.43 without Cr on BN, which was 2.2 eV too low. Three more were stopped unfinished.", "properties": {"electron barrier": {"bar": "missed, with an error in a change of substrate of 0.63 eV, against a bar of 0.40 and 1.31 for predicting no change", "least_change_taken_as_resolved": "0.65 eV"}, "hole barrier": {"bar": "missed, with an error in a change of substrate of 0.80 eV, against a bar of 0.40 and 1.71 for predicting no change", "least_change_taken_as_resolved": "0.8 eV"}}, "failed": {"a barrier's change between two metals on one substrate": "an error of 0.44 eV, against a bar of 0.40 and 0.38 for predicting no change", "work of separation": "an error in a change of 1.04 J/m², against a bar of 0.45 and 0.54 for predicting no change"}}, "known_limit": "Against measurements of liquid metals on crystals with a gap, this method's works of separation did worse than predicting no change. They are those of ideal, clean faces, and can be many times the measured ones, above all on diamond, SiC and nitrides. Our DFT code often warns that a k-mesh, which is shifted off Γ, lacks the crystal's symmetry. For 107 bulk crystals with that warning, the HSE06 gaps were within 0.1 eV of VASP's. Its effect on the slabs is untested.", "warnings": ["Nothing tests how far the two crystals would react in time, or whether this interface could be grown. Other faces, endings or oxygen contents can give very different values."], "caution": "Some of these results are doubtful; see the notes after them.", "substrate": {"formula": "Bi2SiO5", "space_group": "Cmc2_1", "lattice_lengths_A": [15.134, 5.467, 5.31], "face": "(100)", "cells_in_the_ending": 1, "outer_planes_before_relaxing": "O₂, Bi₂ at 1.3 Å, O₂ at 2.4 Å (the cut goes through a plane of O₄, and leaves it partly filled, with O₂)", "on_the_relaxed_bare_face": "each element's outermost atom lies at a depth of 0.0 Å for O, 0.4 Å for Bi and 3.7 Å for Si", "hse06_gap_eV": 3.65, "r2scan_rvv10_gap_without_spin_orbit_coupling_eV": 3.26, "spin_orbit_coupling_included": true, "bare_ionisation_energy_eV": null, "bare_electron_affinity_eV": null}, "film": {"formula": "YPt2", "space_group": "Fd-3m", "lattice_lengths_A": [7.633, 7.633, 7.633], "face": "(100)", "cells_in_the_ending": 1, "outer_planes_before_relaxing": "Pt₂, Y at 1.0 Å, Pt₂ at 1.9 Å, Y at 2.9 Å", "on_the_relaxed_bare_face": "each element's outermost atom lies at a depth of 0.0 Å for Pt and 0.7 Å for Y", "note": "The lattice lengths are the unstrained crystal's, and the bare levels the strained film's.", "bare_work_function_eV": 4.46}, "fit": "1 cell of YPt₂(100) on 1 of Bi₂SiO₅(100), with [01-1] along [001], in 29.0 Å² and 69 atoms; the film is strained by +1.3% and −1.6% in the plane and +0.3% along its normal", "values": {"electron_barrier_eV": 0.96, "hole_barrier_eV": 2.69, "work_of_separation_J_per_m2": 2.38, "shortest_distance_across_A": 2.18, "interface_dipole_eV": null}, "standard_errors": {"work_of_separation_J_per_m2": 0.05, "shortest_distance_across_A": 0.02, "interface_dipole_eV": null}, "definitions": {"electron_barrier_eV": "The substrate's conduction edge less the Fermi level.", "hole_barrier_eV": "The Fermi level less the substrate's valence edge.", "work_of_separation_J_per_m2": "The energy to part the interface into two relaxed slabs, with the film still strained.", "shortest_distance_across_A": "The shortest distance between an atom of the substrate and one of the film.", "interface_dipole_eV": "How far joining raises the film's levels against the substrate's, from where a common vacuum level puts them.", "standard_errors": "Rough allowances for tied endings or joined cells, a field in a slab, charge in r²SCAN's bands or a semimetal's gap on the k-mesh. They aren't statistical, and leave out the method's own error."}, "search": ["the learned potential PET-MAD, with D3's dispersion, relaxed 30 placings of 3 pairs of endings, and has a work of separation of 2.54 J/m² for this one, against its own bare slabs", "Bi₂SiO₅ ends, before relaxing and in one cell of its face, in O₂, Bi₂ at 1.3 Å, O₂ at 2.4 Å (the cut goes through a plane of O₄, and leaves it partly filled, with O₂)", "YPt₂ ends, before relaxing and in one cell of its face, in Pt₂, Y at 1.0 Å, Pt₂ at 1.9 Å, Y at 2.9 Å"], "other_endings": ["with YPt₂ ending in Y, Pt₂ at 1.0 Å, Y at 1.9 Å, Pt₂ at 2.9 Å, the search's own cells rank 0.09 J/m² behind in the same DFT, and that pair was taken no further", "with YPt₂ ending in Pt, Y at 1.0 Å, Pt₂ at 1.9 Å, Y at 2.9 Å (the cut goes through a plane of Pt₂, and leaves it partly filled, with Pt), the search's own cells rank 0.15 J/m² behind in the same DFT, and that pair was taken no further", "another pair of endings ties with the first, in this ranking or in the potential's alone, so its values could have come first"], "bonding": "shortest distance across 2.18 Å (Y–O, the film's atom first); contacts within 1.17 times their covalent radii and 0.7 Å of both atoms' shortest: Y–O 6.9 per nm² at 2.18–2.19 Å, Pt–Bi 6.9 per nm² at 2.77–3.10 Å", "structure": {"cell_A": [[5.31, 0.0, 0.0], [0.0, 5.467, 0.0], [0.0, 0.0, 50.4]], "symbols": "O O Bi Bi O O Si Si O O O O Bi Bi O O O O Bi Bi O O Si Si O O O O Bi Bi O O O O Bi Bi O O Si Si O O O O Bi Bi O O Y Pt Pt Y Pt Pt Y Pt Pt Y Pt Pt Y Pt Pt Y Pt Pt Y Pt Pt", "substrate_atoms": 48, "positions_from_the_learned_potential_A": [[1.68, 4.93, 7.32], [4.33, 0.54, 7.32], [5.23, 4.47, 8.31], [2.58, 1.0, 8.31], [3.15, 4.85, 9.75], [0.5, 0.62, 9.74], [0.27, 1.76, 10.86], [2.92, 3.71, 10.86], [4.14, 2.57, 10.65], [1.48, 2.9, 10.65], [0.34, 1.19, 12.37], [2.99, 4.29, 12.36], [2.68, 1.21, 13.38], [0.02, 4.26, 13.38], [4.11, 0.05, 14.66], [1.45, 5.41, 14.66], [1.45, 2.68, 14.67], [4.11, 2.79, 14.67], [0.02, 1.52, 15.96], [2.68, 3.94, 15.96], [3.05, 1.78, 17.06], [0.39, 3.68, 17.06], [0.28, 4.49, 18.45], [2.94, 0.98, 18.45], [4.18, 5.34, 18.45], [1.52, 0.13, 18.45], [0.39, 3.68, 19.84], [3.05, 1.78, 19.84], [2.68, 3.94, 20.95], [0.02, 1.52, 20.95], [4.11, 2.79, 22.23], [1.45, 2.68, 22.23], [1.45, 5.41, 22.24], [4.11, 0.05, 22.24], [0.02, 4.26, 23.52], [2.68, 1.21, 23.52], [3.06, 4.47, 24.66], [0.36, 1.02, 24.58], [0.27, 1.73, 26.02], [2.93, 3.67, 26.05], [4.12, 2.52, 26.12], [1.47, 2.88, 26.09], [0.46, 0.8, 27.31], [3.08, 4.51, 27.42], [2.48, 0.98, 28.37], [5.14, 4.0, 28.93], [4.08, 0.17, 29.79], [1.49, 5.12, 29.7], [0.21, 2.28, 43.08], [4.13, 5.01, 42.32], [1.61, 5.03, 42.32], [2.87, 2.29, 41.22], [0.21, 0.92, 40.45], [0.22, 3.66, 40.45], [2.87, 5.02, 39.46], [1.54, 2.29, 38.52], [4.2, 2.29, 38.52], [0.22, 5.02, 37.56], [2.87, 3.66, 36.62], [2.87, 0.92, 36.62], [0.24, 2.3, 35.67], [4.3, 5.05, 34.83], [1.64, 4.98, 34.66], [2.9, 2.29, 33.67], [0.23, 1.0, 32.95], [0.16, 3.69, 32.87], [2.8, 4.97, 31.43], [1.66, 2.3, 31.05], [4.28, 2.32, 30.95]], "relaxed_positions_A": [[1.68, 4.93, 7.32], [4.33, 0.54, 7.32], [5.23, 4.47, 8.31], [2.58, 1.0, 8.31], [3.15, 4.85, 9.75], [0.5, 0.62, 9.74], [0.27, 1.76, 10.86], [2.92, 3.71, 10.86], [4.14, 2.57, 10.65], [1.48, 2.9, 10.65], [0.34, 1.19, 12.37], [2.99, 4.29, 12.36], [2.68, 1.21, 13.38], [0.02, 4.26, 13.38], [4.11, 0.05, 14.66], [1.45, 5.41, 14.66], [1.45, 2.68, 14.67], [4.11, 2.79, 14.67], [0.02, 1.52, 15.96], [2.68, 3.94, 15.96], [3.05, 1.78, 17.06], [0.39, 3.68, 17.06], [0.28, 4.49, 18.45], [2.94, 0.98, 18.45], [4.18, 5.34, 18.45], [1.52, 0.13, 18.45], [0.39, 3.68, 19.84], [3.05, 1.78, 19.84], [2.68, 3.94, 20.95], [0.02, 1.52, 20.95], [4.11, 2.79, 22.23], [1.45, 2.68, 22.23], [1.45, 5.41, 22.24], [4.11, 0.05, 22.24], [0.02, 4.26, 23.52], [2.68, 1.21, 23.52], [3.04, 4.48, 24.62], [0.36, 0.99, 24.59], [0.26, 1.74, 26.01], [2.92, 3.69, 26.02], [4.13, 2.55, 26.07], [1.49, 2.87, 26.05], [0.42, 0.86, 27.35], [3.07, 4.53, 27.38], [2.48, 0.99, 28.38], [5.13, 4.04, 28.88], [4.07, 0.18, 29.76], [1.49, 5.12, 29.71], [0.17, 2.26, 43.09], [4.09, 5.0, 42.33], [1.57, 5.02, 42.33], [2.83, 2.28, 41.22], [0.17, 0.91, 40.46], [0.18, 3.64, 40.46], [2.83, 5.01, 39.47], [1.5, 2.28, 38.53], [4.16, 2.27, 38.53], [0.18, 5.01, 37.57], [2.83, 3.64, 36.63], [2.83, 0.91, 36.63], [0.22, 2.29, 35.69], [4.3, 5.03, 34.84], [1.63, 4.95, 34.63], [2.87, 2.26, 33.7], [0.19, 1.01, 32.96], [0.12, 3.7, 32.85], [2.83, 4.92, 31.41], [1.7, 2.26, 31.1], [4.33, 2.33, 30.9]], "largest_force_eV_per_A": 0.01}, "notes_on_the_results": {"warnings": ["Bi₂SiO₅'s bare levels, and so the dipole, are those of its partly filled plane, and may be far from a real surface's. So may the line-up, where the crystals hardly bond.", "Alone, the slab of Bi₂SiO₅ has rearranged, moving an atom of Bi by 2.3 Å. Its bare levels are that slab's, and the work is measured against it.", "The method joins the film to the table's slab again only where under 0.5 J/m² of work is left, so this joined cell is the search's own, and may not be the lowest. A lower one would have a higher work, and could have another line-up and dipole.", "The comparison with measurements had each search's own bare slabs and joined cell, so it doesn't test a work that is found this way.", "The comparison with measurements had no search of the whole zone, and took every spin–orbit shift from r²SCAN, so it doesn't test how the edges of Bi₂SiO₅ are found here."], "why_null": "Values of bare_ionisation_energy_eV, bare_electron_affinity_eV and interface_dipole_eV that aren't known to be sound are left out."}, "run_times": ["structure search with the learned potential PET-MAD and D3 (69 atoms): 246 s on 16 vCPUs (AMD EPYC).", "r²SCAN+rVV10 potentials and edges of a bulk crystal in our DFT code (16 atoms): 6 s on 16 vCPUs (AMD EPYC).", "HSE06 band edges of a bulk crystal in our DFT code (16 atoms): 21 s on 16 vCPUs (AMD EPYC).", "r²SCAN+rVV10 relaxation of a slab in our DFT code, 7 runs (21 to 69 atoms): 52 to 660 s each on 16 vCPUs (Intel Xeon).", "r²SCAN+rVV10 single point of a slab in our DFT code, 7 runs (21 to 69 atoms): 38 to 402 s each on 16 vCPUs (Intel Xeon).", "r²SCAN+rVV10 single point of the table's slab in our DFT code (48 atoms): 32 s on 16 vCPUs (AMD EPYC).", "HSE06 band edges of Bi₂SiO₅, at listed points and over the zone, in our DFT code (16 atoms): 19 s on 16 vCPUs (AMD EPYC).", "HSE06 band edges of Bi₂SiO₅ over the zone, without and with spin–orbit coupling, each started from r²SCAN, in our DFT code (16 atoms): 125 s on 16 vCPUs (Intel Xeon)."]}